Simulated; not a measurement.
{"material": "Pnma YCuS₂(100) on Pa-3 MgSe₂(100)", "family": "junctions of semiconductors and insulators", "design": {"substrate": "MgSe2", "film": "YCuS2", "fit": 1}, "method": "One abrupt interface between two stoichiometric slabs in vacuum, at 0 K, with the film strained to the substrate. Each crystal was relaxed beforehand in r²SCAN+rVV10 in VASP. The learned potential PET-MAD ranked its faces and endings, and with D3 chose the arrangement, and but for a ferromagnet set the film's thinning and inner displacements and each slab's far face, which DFT holds as they are. r²SCAN+rVV10 in our DFT code (PAW, 480 eV, dipole correction) relaxed up to 6 Å on each side of the interface, and the same atoms of each slab alone, for up to three pairs of endings. The values are those of the pair with the highest work of separation less what its two cuts cost in the potential. Band edges are those of the unstrained bulk crystals in HSE06, plus any spin–orbit shift from r²SCAN in VASP, lined up by the atoms' potentials in each slab's middle, and followed to the interface along any field there.", "check_against_measurements": {"summary": "The valence offsets were compared with published measurements on 103 pairs, whatever face was measured, and the conduction offsets on 40, many of them derived from measured gaps. They were 0.91 and 0.93 eV off (root mean square). Half of the valence offsets were within 0.38 eV, but 19 missed by over 1 eV, and the worst by 3.9 eV. Sorted afterwards, those with a face that is said to be made neutral by a partly filled plane, or with a warning of a field, did no better than predicting no change, and those with a gap of over 6 eV were about 1.2 eV off. The work and the dipole are unchecked. About a fifth of the library was added after this comparison: most of its magnets, ordered alloys and semimetals, every crystal of over 24 atoms, and those with Pr, Nd or a noble gas.", "properties": {"valence offset": {"bar": "missed, with a mean error in a change of 0.92 eV, against a bar of 0.35 and 1.76 for predicting no change", "least_change_taken_as_resolved": "0.95 eV"}, "conduction offset": {"bar": "missed, with a mean error in a change of 0.70 eV, against a bar of 0.35 and 1.42 for predicting no change", "least_change_taken_as_resolved": "0.95 eV"}}}, "warnings": ["Nothing tests whether the two crystals would react, or whether this interface could be grown. Other faces, endings or oxygen contents can give very different values."], "substrate": {"formula": "MgSe2", "space_group": "Pa-3", "lattice_lengths_A": [6.441, 6.441, 6.441], "face": "(100)", "cells_in_the_ending": 1, "outer_planes_before_relaxing": "Se₂, Mg₂ at 0.7 Å, Se₂ at 1.4 Å", "hse06_gap_eV": 2.67, "spin_orbit_coupling_included": true, "bare_ionisation_energy_eV": 5.95, "bare_electron_affinity_eV": 3.29}, "film": {"formula": "YCuS2", "space_group": "Pnma", "lattice_lengths_A": [13.398, 3.93, 6.229], "face": "(100)", "cells_in_the_ending": 1, "outer_planes_before_relaxing": "S, Y at 0.9 Å, CuS at 2.2 Å", "hse06_gap_eV": 2.65, "spin_orbit_coupling_included": true, "bare_ionisation_energy_eV": 6.27, "bare_electron_affinity_eV": 3.62}, "fit": "5 cells of YCuS₂(100) on 3 of MgSe₂(100), with [001] along [010], in 124.5 Å² and 228 atoms; the film is strained by +3.4% and −1.7% in the plane and −1.1% along its normal", "values": {"valence_offset_eV": -0.2, "conduction_offset_eV": -0.21, "work_of_separation_J_per_m2": 0.52, "shortest_distance_across_A": 2.62, "interface_dipole_eV": 0.12, "alignment": "staggered (type II), with the lower conduction edge in YCuS₂ and the higher valence edge in MgSe₂"}, "standard_errors": {}, "definitions": {"valence_offset_eV": "The film's valence edge less the substrate's.", "conduction_offset_eV": "The film's conduction edge less the substrate's.", "work_of_separation_J_per_m2": "The energy to part the interface into two relaxed slabs, with the film still strained.", "shortest_distance_across_A": "The shortest distance between an atom of the substrate and one of the film.", "interface_dipole_eV": "How far joining raises the film's levels against the substrate's, from where a common vacuum level puts them."}, "search": ["the learned potential PET-MAD, with D3's dispersion, relaxed 32 placings, and has a work of separation of 0.58 J/m² for this one", "MgSe₂ ends, before relaxing and in one cell of its face, in Se₂, Mg₂ at 0.7 Å, Se₂ at 1.4 Å", "YCuS₂ ends, before relaxing and in one cell of its face, in S, Y at 0.9 Å, CuS at 2.2 Å"], "other_endings": [], "bonding": "shortest distance across 2.62 Å (S–Mg, the film's atom first); contacts within 1.17 times their covalent radii and 0.7 Å of both atoms' shortest: S–Mg 3.2 per nm² at 2.62–2.87 Å, Y–Se 3.2 per nm² at 2.96–3.21 Å, Y–Mg 0.8 per nm² at 3.84 Å", "structure": {"cell_A": [[6.441, 0.0, 0.0], [0.0, 19.323, 0.0], [0.0, 0.0, 51.2]], "symbols": "Se Se Mg Mg Se Se Se Se Mg Mg Se Se Se Se Mg Mg Se Se Se Se Mg Mg Se Se Se Se Mg Mg Se Se Se Se Mg Mg Se Se Se Se Mg Mg Se Se Se Se Mg Mg Se Se Se Se Mg Mg Se Se Se Se Mg Mg Se Se Se Se Mg Mg Se Se Se Se Mg Mg Se Se Se Se Mg Mg Se Se Se Se Mg Mg Se Se Se Se Mg Mg Se Se Se Se Mg Mg Se Se Se Se Mg Mg Se Se Se Se Mg Mg Se Se S Y Cu S S Cu Y S S Y Cu S S Cu Y S S Y Cu S S Cu Y S S Y Cu S S Cu Y S S Y Cu S S Cu Y S S Y Cu S S Cu Y S S Y Cu S S Cu Y S S Y Cu S S Cu Y S S Y Cu S S Cu Y S S Y Cu S S Cu Y S S Y Cu S S Cu Y S S Y Cu S S Cu Y S S Y Cu S S Cu Y S S Y Cu S S Cu Y S S Y Cu S S Cu Y S", "substrate_atoms": 108, "positions_from_the_learned_potential_A": [[3.93, 4.03, 6.65], [5.73, 0.81, 6.65], [6.32, 3.25, 7.58], [3.34, 0.03, 7.58], [2.53, 2.61, 7.97], [0.69, 5.83, 7.97], [3.93, 5.73, 10.0], [5.73, 2.51, 10.0], [0.03, 19.31, 10.6], [3.18, 3.2, 10.59], [2.53, 0.69, 11.32], [0.69, 3.91, 11.32], [3.91, 3.91, 13.17], [5.76, 0.69, 13.17], [0.0, 3.22, 13.86], [3.22, 0.0, 13.86], [2.53, 2.53, 14.54], [0.69, 5.76, 14.54], [3.91, 5.76, 16.39], [5.76, 2.53, 16.39], [0.0, 0.0, 17.08], [3.22, 3.22, 17.08], [2.53, 0.69, 17.76], [0.69, 3.91, 17.76], [3.95, 3.88, 19.6], [5.73, 0.66, 19.63], [0.02, 3.16, 20.29], [3.15, 19.31, 20.32], [2.57, 2.53, 21.0], [0.71, 5.71, 20.89], [3.96, 5.89, 22.71], [5.94, 2.54, 22.89], [6.26, 19.3, 23.76], [3.46, 3.42, 23.4], [2.32, 0.53, 24.45], [0.96, 3.91, 24.21], [3.93, 10.47, 6.65], [5.73, 7.25, 6.65], [6.32, 9.69, 7.58], [3.34, 6.47, 7.58], [2.53, 9.05, 7.97], [0.69, 12.27, 7.97], [3.93, 12.17, 10.0], [5.73, 8.95, 10.0], [0.03, 6.42, 10.6], [3.18, 9.64, 10.59], [2.53, 7.13, 11.32], [0.69, 10.35, 11.32], [3.91, 10.35, 13.17], [5.76, 7.13, 13.17], [0.0, 9.66, 13.86], [3.22, 6.44, 13.86], [2.53, 8.98, 14.54], [0.69, 12.2, 14.54], [3.91, 12.2, 16.39], [5.76, 8.98, 16.39], [0.0, 6.44, 17.08], [3.22, 9.66, 17.08], [2.53, 7.13, 17.76], [0.69, 10.35, 17.76], [3.94, 10.37, 19.57], [5.78, 7.14, 19.57], [0.02, 9.69, 20.3], [3.25, 6.42, 20.2], [2.55, 8.94, 20.85], [0.64, 12.2, 21.02], [3.83, 12.21, 22.8], [5.94, 8.95, 22.85], [0.06, 6.33, 23.36], [3.33, 9.6, 23.25], [2.46, 7.15, 24.08], [0.94, 10.34, 24.17], [3.93, 16.91, 6.65], [5.73, 13.7, 6.65], [6.32, 16.13, 7.58], [3.34, 12.91, 7.58], [2.53, 15.49, 7.97], [0.69, 18.71, 7.97], [3.93, 18.61, 10.0], [5.73, 15.39, 10.0], [0.03, 12.86, 10.6], [3.18, 16.08, 10.59], [2.53, 13.57, 11.32], [0.69, 16.79, 11.32], [3.91, 16.79, 13.17], [5.76, 13.57, 13.17], [0.0, 16.1, 13.86], [3.22, 12.88, 13.86], [2.53, 15.42, 14.54], [0.69, 18.64, 14.54], [3.91, 18.64, 16.39], [5.76, 15.42, 16.39], [0.0, 12.88, 17.08], [3.22, 16.1, 17.08], [2.53, 13.57, 17.76], [0.69, 16.79, 17.76], [3.91, 16.81, 19.61], [5.74, 13.56, 19.6], [0.01, 16.1, 20.32], [3.19, 12.9, 20.27], [2.55, 15.41, 20.95], [0.6, 18.64, 21.11], [3.83, 18.72, 22.94], [5.88, 15.35, 22.84], [6.29, 12.75, 23.65], [3.37, 16.08, 23.44], [2.37, 13.62, 24.09], [0.86, 16.83, 24.08], [1.68, 6.41, 44.55], [2.99, 4.48, 43.47], [0.73, 6.42, 42.48], [4.78, 6.41, 42.38], [1.55, 4.48, 41.23], [5.61, 4.49, 41.26], [3.2, 6.42, 40.04], [4.76, 4.48, 39.13], [1.54, 6.42, 37.93], [6.41, 4.49, 36.99], [2.45, 6.42, 35.83], [4.84, 6.41, 35.73], [1.6, 4.48, 34.7], [3.99, 4.48, 34.6], [0.03, 6.4, 33.43], [4.9, 4.47, 32.5], [1.68, 6.4, 31.3], [3.24, 4.47, 30.36], [0.81, 6.38, 29.17], [4.86, 6.36, 29.13], [1.61, 4.46, 28.01], [5.63, 4.43, 27.88], [3.3, 6.45, 26.85], [4.56, 4.41, 25.79], [1.68, 10.28, 44.55], [2.99, 8.35, 43.47], [0.73, 10.29, 42.48], [4.78, 10.28, 42.38], [1.55, 8.35, 41.23], [5.61, 8.35, 41.26], [3.2, 10.28, 40.04], [4.76, 8.35, 39.13], [1.54, 10.28, 37.93], [6.41, 8.35, 36.99], [2.45, 10.28, 35.83], [4.84, 10.27, 35.73], [1.6, 8.35, 34.7], [3.99, 8.34, 34.6], [0.03, 10.26, 33.43], [4.9, 8.33, 32.5], [1.68, 10.27, 31.3], [3.26, 8.32, 30.4], [0.84, 10.28, 29.17], [4.9, 10.28, 29.26], [1.68, 8.35, 28.06], [5.72, 8.35, 28.13], [3.47, 10.28, 27.01], [4.9, 8.38, 26.03], [1.68, 14.14, 44.55], [2.99, 12.21, 43.47], [0.73, 14.15, 42.48], [4.78, 14.14, 42.38], [1.55, 12.21, 41.23], [5.61, 12.22, 41.26], [3.2, 14.14, 40.04], [4.76, 12.21, 39.13], [1.54, 14.15, 37.93], [6.41, 12.22, 36.99], [2.45, 14.15, 35.83], [4.84, 14.14, 35.73], [1.6, 12.21, 34.7], [3.99, 12.21, 34.6], [0.03, 14.13, 33.43], [4.9, 12.2, 32.5], [1.68, 14.13, 31.3], [3.25, 12.21, 30.4], [0.8, 14.16, 29.18], [4.85, 14.15, 29.14], [1.69, 12.18, 28.06], [5.75, 12.22, 28.09], [3.29, 14.09, 26.85], [4.96, 12.2, 25.98], [1.68, 18.01, 44.55], [2.99, 16.08, 43.47], [0.73, 18.02, 42.48], [4.78, 18.01, 42.38], [1.55, 16.08, 41.23], [5.61, 16.08, 41.26], [3.2, 18.01, 40.04], [4.76, 16.08, 39.13], [1.54, 18.01, 37.93], [6.41, 16.08, 36.99], [2.45, 18.01, 35.83], [4.84, 18.0, 35.73], [1.6, 16.08, 34.7], [3.99, 16.07, 34.6], [0.03, 17.99, 33.43], [4.9, 16.06, 32.5], [1.68, 17.99, 31.3], [3.24, 16.06, 30.36], [0.78, 17.94, 29.2], [4.83, 17.98, 29.14], [1.61, 16.07, 28.02], [5.64, 16.08, 27.94], [3.32, 18.1, 26.8], [4.6, 16.09, 25.86], [1.68, 2.55, 44.55], [2.99, 0.62, 43.47], [0.73, 2.56, 42.48], [4.78, 2.55, 42.38], [1.55, 0.62, 41.23], [5.61, 0.62, 41.26], [3.2, 2.55, 40.04], [4.76, 0.62, 39.13], [1.54, 2.55, 37.93], [6.41, 0.63, 36.99], [2.45, 2.55, 35.83], [4.84, 2.54, 35.73], [1.6, 0.62, 34.7], [3.99, 0.61, 34.6], [0.03, 2.53, 33.43], [4.9, 0.6, 32.5], [1.68, 2.54, 31.3], [3.26, 0.6, 30.4], [0.81, 2.6, 29.18], [4.84, 2.55, 29.15], [1.7, 0.6, 28.12], [5.77, 0.59, 28.2], [3.35, 2.41, 26.86], [5.17, 0.6, 26.04]], "relaxed_positions_A": [[3.93, 4.03, 6.65], [5.73, 0.81, 6.65], [6.32, 3.25, 7.58], [3.34, 0.03, 7.58], [2.53, 2.61, 7.97], [0.69, 5.83, 7.97], [3.93, 5.73, 10.0], [5.73, 2.51, 10.0], [0.03, 19.31, 10.6], [3.18, 3.2, 10.59], [2.53, 0.69, 11.32], [0.69, 3.91, 11.32], [3.91, 3.91, 13.17], [5.76, 0.69, 13.17], [0.0, 3.22, 13.86], [3.22, 0.0, 13.86], [2.53, 2.53, 14.54], [0.69, 5.76, 14.54], [3.91, 5.76, 16.39], [5.76, 2.53, 16.39], [0.0, 0.0, 17.08], [3.22, 3.22, 17.08], [2.53, 0.69, 17.76], [0.69, 3.91, 17.76], [3.95, 3.88, 19.61], [5.73, 0.66, 19.63], [0.02, 3.16, 20.3], [3.16, 19.3, 20.32], [2.58, 2.53, 21.0], [0.71, 5.72, 20.9], [3.95, 5.86, 22.72], [5.93, 2.55, 22.9], [6.27, 19.31, 23.77], [3.42, 3.38, 23.4], [2.35, 0.56, 24.44], [0.95, 3.9, 24.23], [3.93, 10.47, 6.65], [5.73, 7.25, 6.65], [6.32, 9.69, 7.58], [3.34, 6.47, 7.58], [2.53, 9.05, 7.97], [0.69, 12.27, 7.97], [3.93, 12.17, 10.0], [5.73, 8.95, 10.0], [0.03, 6.42, 10.6], [3.18, 9.64, 10.59], [2.53, 7.13, 11.32], [0.69, 10.35, 11.32], [3.91, 10.35, 13.17], [5.76, 7.13, 13.17], [0.0, 9.66, 13.86], [3.22, 6.44, 13.86], [2.53, 8.98, 14.54], [0.69, 12.2, 14.54], [3.91, 12.2, 16.39], [5.76, 8.98, 16.39], [0.0, 6.44, 17.08], [3.22, 9.66, 17.08], [2.53, 7.13, 17.76], [0.69, 10.35, 17.76], [3.94, 10.37, 19.58], [5.78, 7.14, 19.59], [0.02, 9.69, 20.3], [3.25, 6.42, 20.21], [2.55, 8.94, 20.86], [0.65, 12.2, 21.03], [3.83, 12.2, 22.82], [5.94, 8.96, 22.86], [0.05, 6.33, 23.38], [3.31, 9.6, 23.25], [2.48, 7.14, 24.09], [0.93, 10.33, 24.2], [3.93, 16.91, 6.65], [5.73, 13.7, 6.65], [6.32, 16.13, 7.58], [3.34, 12.91, 7.58], [2.53, 15.49, 7.97], [0.69, 18.71, 7.97], [3.93, 18.61, 10.0], [5.73, 15.39, 10.0], [0.03, 12.86, 10.6], [3.18, 16.08, 10.59], [2.53, 13.57, 11.32], [0.69, 16.79, 11.32], [3.91, 16.79, 13.17], [5.76, 13.57, 13.17], [0.0, 16.1, 13.86], [3.22, 12.88, 13.86], [2.53, 15.42, 14.54], [0.69, 18.64, 14.54], [3.91, 18.64, 16.39], [5.76, 15.42, 16.39], [0.0, 12.88, 17.08], [3.22, 16.1, 17.08], [2.53, 13.57, 17.76], [0.69, 16.79, 17.76], [3.92, 16.81, 19.61], [5.75, 13.56, 19.61], [0.02, 16.11, 20.33], [3.19, 12.89, 20.28], [2.57, 15.41, 20.96], [0.61, 18.65, 21.11], [3.83, 18.71, 22.95], [5.88, 15.35, 22.85], [6.3, 12.75, 23.66], [3.36, 16.08, 23.45], [2.39, 13.62, 24.1], [0.86, 16.83, 24.1], [1.66, 6.42, 44.58], [2.97, 4.49, 43.49], [0.71, 6.43, 42.51], [4.76, 6.42, 42.41], [1.52, 4.49, 41.26], [5.59, 4.49, 41.29], [3.17, 6.42, 40.07], [4.73, 4.49, 39.16], [1.51, 6.42, 37.96], [6.38, 4.49, 37.02], [2.42, 6.42, 35.85], [4.81, 6.41, 35.76], [1.57, 4.49, 34.73], [3.96, 4.48, 34.63], [0.01, 6.4, 33.46], [4.88, 4.47, 32.53], [1.66, 6.4, 31.33], [3.21, 4.47, 30.38], [0.8, 6.38, 29.19], [4.85, 6.36, 29.16], [1.6, 4.47, 28.02], [5.62, 4.43, 27.91], [3.31, 6.45, 26.88], [4.57, 4.42, 25.82], [1.66, 10.28, 44.58], [2.97, 8.35, 43.49], [0.71, 10.29, 42.51], [4.76, 10.28, 42.41], [1.52, 8.35, 41.26], [5.59, 8.36, 41.29], [3.17, 10.28, 40.07], [4.73, 8.35, 39.16], [1.51, 10.29, 37.96], [6.38, 8.36, 37.02], [2.42, 10.28, 35.85], [4.81, 10.28, 35.76], [1.57, 8.35, 34.73], [3.96, 8.35, 34.63], [0.01, 10.27, 33.46], [4.88, 8.34, 32.53], [1.66, 10.27, 31.33], [3.23, 8.32, 30.41], [0.85, 10.27, 29.2], [4.89, 10.28, 29.29], [1.67, 8.35, 28.06], [5.72, 8.36, 28.16], [3.46, 10.28, 27.03], [4.91, 8.37, 26.06], [1.66, 14.15, 44.58], [2.97, 12.22, 43.49], [0.71, 14.15, 42.51], [4.76, 14.15, 42.41], [1.52, 12.22, 41.26], [5.59, 12.22, 41.29], [3.17, 14.15, 40.07], [4.73, 12.21, 39.16], [1.51, 14.15, 37.96], [6.38, 12.22, 37.02], [2.42, 14.15, 35.85], [4.81, 14.14, 35.76], [1.57, 12.22, 34.73], [3.96, 12.21, 34.63], [0.01, 14.13, 33.46], [4.88, 12.2, 32.53], [1.66, 14.13, 31.33], [3.23, 12.22, 30.42], [0.8, 14.16, 29.2], [4.85, 14.16, 29.18], [1.68, 12.19, 28.07], [5.75, 12.21, 28.13], [3.3, 14.1, 26.87], [4.97, 12.22, 26.01], [1.66, 18.01, 44.58], [2.97, 16.08, 43.49], [0.71, 18.02, 42.51], [4.76, 18.01, 42.41], [1.52, 16.08, 41.26], [5.59, 16.09, 41.29], [3.17, 18.01, 40.07], [4.73, 16.08, 39.16], [1.51, 18.01, 37.96], [6.38, 16.09, 37.02], [2.42, 18.01, 35.85], [4.81, 18.0, 35.76], [1.57, 16.08, 34.73], [3.96, 16.08, 34.63], [0.01, 17.99, 33.46], [4.88, 16.07, 32.53], [1.66, 18.0, 31.33], [3.21, 16.07, 30.37], [0.78, 17.94, 29.21], [4.82, 17.98, 29.17], [1.6, 16.08, 28.03], [5.64, 16.08, 27.98], [3.32, 18.11, 26.81], [4.61, 16.1, 25.89], [1.66, 2.55, 44.58], [2.97, 0.62, 43.49], [0.71, 2.56, 42.51], [4.76, 2.55, 42.41], [1.52, 0.62, 41.26], [5.59, 0.63, 41.29], [3.17, 2.55, 40.07], [4.73, 0.62, 39.16], [1.51, 2.56, 37.96], [6.38, 0.63, 37.02], [2.42, 2.56, 35.85], [4.81, 2.55, 35.76], [1.57, 0.62, 34.73], [3.96, 0.62, 34.63], [0.01, 2.54, 33.46], [4.88, 0.61, 32.53], [1.66, 2.54, 31.33], [3.24, 0.6, 30.42], [0.8, 2.6, 29.21], [4.83, 2.56, 29.17], [1.69, 0.61, 28.14], [5.78, 0.6, 28.24], [3.35, 2.41, 26.86], [5.19, 0.6, 26.08]], "largest_force_eV_per_A": 0.034}, "run_times": ["structure search with the learned potential PET-MAD and D3 (228 atoms): 264 s on 16 vCPUs (AMD EPYC).", "r²SCAN+rVV10 potentials and edges of a bulk crystal in our DFT code, 2 runs (12 to 16 atoms): 5 to 12 s each on 16 vCPUs (AMD EPYC, Intel Xeon).", "HSE06 band edges of a bulk crystal in our DFT code, 2 runs (12 to 16 atoms): 10 to 14 s each on 16 vCPUs (AMD EPYC).", "r²SCAN+rVV10 relaxation of a slab in our DFT code, 3 runs (108 to 228 atoms): 124 to 1,434 s each on 16 vCPUs (AMD EPYC, Intel Xeon).", "r²SCAN+rVV10 single point of a slab in our DFT code, 3 runs (108 to 228 atoms): 86 to 514 s each on 16 vCPUs (AMD EPYC, Intel Xeon)."]}